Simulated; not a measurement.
{"material": "amorphous As₁₄Si₁₄Te₇₂", "family": "chalcogenide glasses", "design": {"Ge": 0, "As": 14, "Sb": 0, "Si": 14, "Ga": 0, "chalcogens": {"Te": 100}}, "nominal_atomic_percent": {"As": 14, "Si": 14, "Te": 72.0}, "method": "One small cell of this glass, which a learned potential quenched from the melt. r²SCAN-D3 in the DFT code relaxed the atoms without spin, in a cell whose volume the potential had set, and HSE06 was run on the result. A gap lies between a cell's highest filled and lowest empty levels at Γ. The gap without tail states leaves about four orbitals per hundred atoms out of each band. The formation energy is from the elements' crystals, with no correction. The quench is many orders of magnitude faster than any real melt's, and the glass has no hydrogen or pores, so a deposited film may be denser or lighter. This composition may crystallise or unmix when it is really melted. In tests r²SCAN-D3 lowered the potential's resting cells by 20 to 75 meV/atom, so the potential's structures are approximate.", "check_against_measurements": "None of these values has been checked against measurements.", "atoms_in_the_cell": {"As": 12, "Si": 11, "Te": 59}, "shows_crystalline_order": false, "formation_energy_ev_per_atom": 0.067, "r2scan_gap_ev": 0.589, "r2scan_gap_without_tail_states_ev": 1.152, "hse06_gap_ev": 0.876, "hse06_gap_without_tail_states_ev": 1.53, "relaxation": {"converged": true, "steps": 16, "energy_change_ev": -2.206, "largest_force_left_ev_per_angstrom": 0.048}, "structure_from_the_learned_potential": {"cubic_cell_side_angstrom": 14.209, "positions_angstrom": {"As": [[6.493, 0.858, 3.223], [12.102, 7.832, 8.144], [14.073, 10.752, 9.679], [1.802, 0.296, 10.246], [0.872, 11.428, 2.607], [4.798, 5.416, 10.739], [10.091, 4.595, 6.588], [1.975, 9.889, 10.731], [9.653, 12.866, 2.705], [4.71, 10.127, 4.441], [7.193, 4.07, 4.686], [9.547, 8.779, 3.197]], "Si": [[1.774, 2.778, 7.498], [6.839, 12.746, 6.166], [8.337, 0.497, 0.024], [13.79, 9.742, 5.438], [8.02, 7.638, 10.861], [2.454, 11.64, 12.265], [2.573, 2.457, 10.919], [11.648, 9.605, 2.371], [4.781, 2.283, 2.321], [10.719, 7.215, 14.114], [11.653, 11.748, 3.374]], "Te": [[4.304, 8.152, 8.169], [3.032, 12.673, 1.696], [5.974, 3.098, 6.827], [0.35, 8.165, 7.259], [0.417, 12.493, 13.462], [13.442, 13.457, 2.895], [6.926, 11.645, 12.214], [6.319, 8.539, 12.498], [12.465, 5.587, 0.839], [8.71, 7.073, 1.378], [1.12, 3.856, 2.294], [5.015, 2.804, 10.392], [1.443, 8.367, 0.054], [11.611, 11.0, 5.825], [1.081, 4.018, 9.622], [7.687, 0.418, 11.809], [6.667, 13.359, 8.6], [3.507, 8.011, 5.521], [2.234, 2.554, 13.43], [11.777, 9.511, 14.068], [10.057, 6.385, 11.797], [5.211, 4.648, 3.028], [7.007, 5.868, 9.343], [1.422, 11.441, 5.189], [6.938, 10.238, 5.861], [9.243, 7.096, 6.671], [8.554, 1.317, 8.003], [8.192, 10.741, 2.079], [12.973, 12.578, 11.262], [13.986, 2.611, 5.974], [9.028, 13.904, 5.642], [1.69, 6.322, 12.454], [2.936, 7.325, 2.159], [5.395, 8.696, 2.301], [12.702, 8.686, 10.592], [2.486, 1.529, 3.123], [6.359, 13.498, 1.109], [3.974, 10.724, 14.087], [8.5, 2.843, 1.025], [8.686, 3.039, 11.21], [3.437, 4.282, 6.317], [5.78, 5.803, 13.143], [4.907, 13.733, 4.851], [2.675, 0.448, 7.796], [8.738, 9.463, 9.248], [10.474, 13.399, 0.202], [12.078, 5.191, 8.256], [11.33, 2.299, 10.989], [9.475, 11.1, 11.33], [3.933, 13.455, 11.355], [4.978, 2.45, 13.996], [3.696, 10.722, 8.919], [7.007, 6.68, 5.146], [0.564, 5.01, 4.772], [13.448, 8.173, 3.456], [10.406, 2.319, 3.021], [11.005, 4.792, 4.07], [11.006, 0.316, 9.134], [13.406, 5.076, 12.474]]}}, "structure_relaxed_by_dft": {"cubic_cell_side_angstrom": 14.209, "positions_angstrom": {"As": [[6.319, 1.04, 3.421], [12.24, 7.85, 7.649], [14.173, 10.889, 9.35], [1.61, 0.605, 10.373], [1.052, 11.664, 2.595], [4.888, 5.304, 11.097], [10.358, 4.45, 6.611], [1.854, 10.0, 10.716], [9.56, 12.435, 2.854], [4.831, 10.145, 4.367], [7.116, 3.99, 4.86], [9.88, 8.512, 3.151]], "Si": [[1.784, 2.881, 7.44], [6.882, 12.867, 6.242], [8.235, 0.42, 0.287], [14.101, 9.842, 5.409], [7.871, 7.596, 10.874], [2.177, 11.76, 12.307], [2.57, 2.681, 10.995], [11.931, 9.426, 2.309], [4.584, 2.373, 2.402], [10.892, 7.195, 13.84], [11.73, 11.536, 3.342]], "Te": [[4.679, 8.383, 8.214], [2.756, 13.237, 1.398], [5.722, 3.196, 6.903], [0.615, 8.248, 7.242], [0.098, 12.808, 13.275], [13.325, 13.405, 2.783], [6.958, 11.787, 12.733], [6.185, 8.116, 12.664], [12.314, 5.21, 0.304], [9.05, 6.831, 1.322], [0.735, 3.791, 2.483], [5.036, 2.743, 10.552], [1.081, 7.933, 0.338], [11.8, 10.889, 5.803], [1.48, 4.396, 9.489], [7.597, 0.238, 12.068], [6.588, 13.264, 8.703], [3.692, 8.128, 5.682], [2.162, 3.33, 13.404], [12.074, 9.452, 14.0], [10.134, 6.575, 11.515], [5.337, 4.706, 3.009], [6.929, 5.707, 9.439], [1.719, 11.556, 5.159], [7.186, 10.436, 5.566], [9.183, 6.721, 7.029], [8.469, 1.394, 8.26], [8.537, 10.262, 1.753], [12.694, 12.372, 11.04], [13.855, 2.462, 6.169], [9.014, 14.08, 5.683], [1.11, 7.125, 11.959], [3.163, 6.919, 1.972], [5.396, 8.617, 2.208], [12.231, 9.219, 9.932], [2.293, 1.679, 3.333], [6.456, 13.371, 1.568], [3.561, 10.912, 0.011], [8.301, 2.773, 1.207], [9.107, 2.983, 10.749], [3.239, 4.334, 5.972], [6.044, 5.442, 13.437], [4.817, 13.772, 5.008], [2.709, 0.635, 7.985], [8.091, 9.659, 9.444], [10.48, 13.538, 0.616], [12.361, 5.261, 8.154], [11.412, 1.502, 11.039], [9.298, 10.839, 11.607], [3.654, 13.593, 11.426], [4.736, 2.21, 14.098], [3.876, 10.838, 9.229], [7.347, 6.614, 5.008], [0.238, 4.909, 5.023], [13.932, 8.302, 3.387], [10.688, 2.399, 2.743], [10.949, 4.797, 3.995], [10.886, 0.139, 8.638], [13.644, 4.74, 12.138]]}}, "run_times": ["a learned potential's quench at 0.5 K/ps in LAMMPS, 4 melts to a run, 4 runs (400 atoms): 5,758 to 5,850 s each on 4 vCPUs (AMD EPYC).", "a learned potential's quench of 6 small cells in LAMMPS (82 atoms): 227 s on 4 vCPUs (AMD EPYC).", "r²SCAN-D3 relaxation, 6 runs (76 to 82 atoms): 143 to 604 s each on 16 vCPUs (AMD EPYC, Intel Xeon).", "r²SCAN-D3 single point, 6 runs (76 to 82 atoms): 10 to 29 s each on 16 vCPUs (AMD EPYC, Intel Xeon).", "HSE06 single point, 5 runs (76 to 82 atoms): 48 to 113 s each on 16 vCPUs (Intel Xeon).", "HSE06 single point (81 atoms): 940 s on 16 vCPUs (Intel Xeon)."]}